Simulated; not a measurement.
{"series": "Interstitial Cl at the dislocations of Ta", "what_changes": "the dislocation", "about": "These values are gathered from the members' own records, and the series may have further members that aren't given here. A pair of members is compared in the methods that have both. The methods disagree on it if two put it in opposite orders, each by more than any stated margin, and it's otherwise too close to tell if one is within that margin. Signs are counted likewise. A percentage is null where the mean size is within the margin. Agreement between methods doesn't show that they're right.", "quantities": [{"quantity": "the binding energy at the best place found, in eV (positive for attraction)", "methods_and_checks": ["Plane-wave PAW DFT, on periodic arrays of dislocations 1 to 4 nm apart. PBEsol relaxed the structures, or RPBE those of Fe, Co and Ni, and the other methods are single points. This kind of calculation narrowly missed its check against measurements. r²SCAN gave 9 of 13 bindings within a factor of 1.5 (median error 18%), while H in Al, N in Fe, O in Ta and Ag in Al were 36 to 70% too weak. Differences between like cases had 13 of 16 signs right, but a median error of 53%, where 50% was allowed. That covers only the hosts Al, Fe, Ni, Cu, Ag, Ta and W."], "members": [{"member": "1/2⟨111⟩ 71° mixed dislocation", "PBEsol": 1.5, "r²SCAN": 1.37, "RPBE": 1.45}, {"member": "1/2⟨111⟩ edge dislocation", "PBEsol": 1.55, "r²SCAN": 1.39, "RPBE": 1.46}, {"member": "1/2⟨111⟩ screw dislocation", "PBEsol": 0.66, "r²SCAN": 0.58, "RPBE": 0.64}, {"member": "⟨100⟩ edge dislocation", "PBEsol": 2.84, "r²SCAN": 2.77, "RPBE": 2.77}], "agreement": {"margin": 0.03, "all methods": {"on_each_member's_sign": {"agree": 4, "disagree": 0}, "on_each_pair's_order": {"agree": 5, "disagree": 0, "too_close_to_tell": 1}}, "r²SCAN against PBEsol": {"on_each_member's_sign": {"agree": 4, "disagree": 0}, "on_each_pair's_order": {"agree": 5, "disagree": 0, "too_close_to_tell": 1}, "mean_difference": -0.11, "mean_absolute_difference_as_percent_of_the_mean_size": 6.7, "mean_absolute_difference_in_changes_between_members_as_percent_of_their_mean_size": 4.9}, "RPBE against PBEsol": {"on_each_member's_sign": {"agree": 4, "disagree": 0}, "on_each_pair's_order": {"agree": 5, "disagree": 0, "too_close_to_tell": 1}, "mean_difference": -0.0575, "mean_absolute_difference_as_percent_of_the_mean_size": 3.5, "mean_absolute_difference_in_changes_between_members_as_percent_of_their_mean_size": 3.5}}}]}